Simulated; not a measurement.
{"series": "Cd in conducting carbides, between the sites", "what_changes": "the host", "about": "These values are gathered from the members' own records, and the series may have further members that aren't given here. A pair of members is compared in the methods that have both. The methods disagree on it if two put it in opposite orders, each by more than any stated margin, and it's otherwise too close to tell if one is within that margin. Signs are counted likewise. A percentage is null where the mean size is within the margin. Agreement between methods doesn't show that they're right.", "quantities": [{"quantity": "the solution energy from the guest's element, in eV", "methods_and_checks": [{"for": ["TiC", "Ti₂AlC", "Ti₃SiC₂", "V₂AlC", "ZrC", "NbC", "Mo₂C", "hexagonal MoC", "HfC", "TaC", "Ta₂AlC", "Ta₂C", "WC", "W₂C"], "about": "Calculated in the DFT code at 0 K, at r²SCAN's structures, which began from a learned potential's search. The other methods are single points. These solution energies haven't been checked against measurements."}, {"for": ["VC"], "about": "The other methods are single points. These solution energies haven't been checked against measurements."}], "members": [{"member": "TiC", "note": "In its lowest form the guest has taken a host atom's site, and pushed that atom out.", "r²SCAN": 8.57, "PBEsol": 8.03, "RPBE": 8.11, "optB86b-vdW": 8.27}, {"member": "Ti₂AlC", "note": "In its lowest form the guest has taken a host atom's site, and pushed that atom out.", "r²SCAN": 1.55, "PBEsol": 1.52, "RPBE": 1.62, "optB86b-vdW": 1.5}, {"member": "Ti₃SiC₂", "note": "In its lowest form the guest has taken a host atom's site, and pushed that atom out.", "r²SCAN": 2.32, "PBEsol": 2.36, "RPBE": 2.4, "optB86b-vdW": 2.49}, {"member": "VC"}, {"member": "V₂AlC", "note": "In its lowest form the guest has taken a host atom's site, and pushed that atom out.", "r²SCAN": 4.82, "PBEsol": 4.63, "RPBE": 4.57, "optB86b-vdW": 4.49}, {"member": "ZrC", "note": "In its lowest form the guest has taken a host atom's site, and pushed that atom out.", "r²SCAN": 7.94, "PBEsol": 7.57, "RPBE": 7.74, "optB86b-vdW": 7.82}, {"member": "NbC", "note": "In its lowest form the guest has taken a host atom's site, and pushed that atom out. Its own record lists a doubt.", "r²SCAN": 10.24, "PBEsol": 9.8, "RPBE": 9.93, "optB86b-vdW": 9.93}, {"member": "Mo₂C", "r²SCAN": 7.62, "PBEsol": 7.56, "RPBE": 7.67, "optB86b-vdW": 7.4}, {"member": "hexagonal MoC", "note": "In its lowest form the guest has taken a host atom's site, and pushed that atom out.", "r²SCAN": 12.3, "PBEsol": 11.9, "RPBE": 12.02, "optB86b-vdW": 11.92}, {"member": "HfC", "note": "In its lowest form the guest has taken a host atom's site, and pushed that atom out.", "r²SCAN": 9.39, "PBEsol": 8.91, "RPBE": 9.04, "optB86b-vdW": 9.14}, {"member": "TaC", "note": "In its lowest form the guest has taken a host atom's site, and pushed that atom out.", "r²SCAN": 12.15, "PBEsol": 11.8, "RPBE": 11.8, "optB86b-vdW": 11.75}, {"member": "Ta₂AlC", "note": "In its lowest form the guest has taken a host atom's site, and pushed that atom out.", "r²SCAN": 3.18, "PBEsol": 3.02, "RPBE": 3.18, "optB86b-vdW": 3.02}, {"member": "Ta₂C", "note": "In its lowest form the guest has taken a host atom's site, and pushed that atom out.", "r²SCAN": 8.81, "PBEsol": 8.09, "RPBE": 8.51, "optB86b-vdW": 8.09}, {"member": "WC", "note": "In its lowest form the guest has taken a host atom's site, and pushed that atom out.", "r²SCAN": 14.76, "PBEsol": 14.11, "RPBE": 14.34, "optB86b-vdW": 14.2}, {"member": "W₂C", "r²SCAN": 7.25, "PBEsol": 7.05, "RPBE": 7.34, "optB86b-vdW": 6.87}]}, {"quantity": "the migration barrier as an interstitial, along the easiest direction, in eV", "methods_and_checks": [{"for": ["TiC", "Ti₂AlC", "Ti₃SiC₂", "V₂AlC", "ZrC", "NbC", "Mo₂C", "hexagonal MoC", "HfC", "TaC", "Ta₂AlC", "Ta₂C", "WC", "W₂C"], "about": "Calculated in the DFT code at 0 K, at r²SCAN's structures, which began from a learned potential's search. The other methods are single points. Interstitials' barriers in compounds haven't been checked against measurements."}, {"for": ["VC"], "about": "The other methods are single points. Interstitials' barriers in compounds haven't been checked against measurements."}], "members": [{"member": "TiC", "note": "In its lowest form the guest has taken a host atom's site, and pushed that atom out.", "r²SCAN": 4.25, "PBEsol": 4.78, "RPBE": 4.37, "optB86b-vdW": 4.45}, {"member": "Ti₂AlC", "note": "In its lowest form the guest has taken a host atom's site, and pushed that atom out.", "r²SCAN": 0.19, "PBEsol": 0.15, "RPBE": 0.24, "optB86b-vdW": 0.21}, {"member": "Ti₃SiC₂", "note": "In its lowest form the guest has taken a host atom's site, and pushed that atom out.", "r²SCAN": 0.59, "PBEsol": 0.55, "RPBE": 0.62, "optB86b-vdW": 0.58}, {"member": "VC"}, {"member": "V₂AlC", "note": "In its lowest form the guest has taken a host atom's site, and pushed that atom out.", "r²SCAN": 0.27, "PBEsol": 0.21, "RPBE": 0.32, "optB86b-vdW": 0.26}, {"member": "ZrC", "note": "In its lowest form the guest has taken a host atom's site, and pushed that atom out.", "r²SCAN": 2.84, "PBEsol": 3.33, "RPBE": 3.05, "optB86b-vdW": 3.06}, {"member": "NbC", "note": "In its lowest form the guest has taken a host atom's site, and pushed that atom out. Its own record lists a doubt.", "r²SCAN": 3.21, "PBEsol": 3.89, "RPBE": 3.49, "optB86b-vdW": 3.59}, {"member": "Mo₂C", "r²SCAN": 0.56, "PBEsol": 0.61, "RPBE": 0.54, "optB86b-vdW": 0.56}, {"member": "hexagonal MoC", "note": "In its lowest form the guest has taken a host atom's site, and pushed that atom out.", "r²SCAN": 1.77, "PBEsol": 1.87, "RPBE": 1.7, "optB86b-vdW": 1.78}, {"member": "HfC", "note": "In its lowest form the guest has taken a host atom's site, and pushed that atom out.", "r²SCAN": 2.73, "PBEsol": 3.25, "RPBE": 2.91, "optB86b-vdW": 2.96}, {"member": "TaC", "note": "In its lowest form the guest has taken a host atom's site, and pushed that atom out.", "r²SCAN": 2.9, "PBEsol": 3.3, "RPBE": 3.05, "optB86b-vdW": 3.15}, {"member": "Ta₂AlC", "note": "In its lowest form the guest has taken a host atom's site, and pushed that atom out.", "r²SCAN": 0.16, "PBEsol": 0.08, "RPBE": 0.22, "optB86b-vdW": 0.14}, {"member": "Ta₂C", "note": "In its lowest form the guest has taken a host atom's site, and pushed that atom out.", "r²SCAN": 3.54, "PBEsol": 3.52, "RPBE": 3.29, "optB86b-vdW": 3.48}, {"member": "WC", "note": "In its lowest form the guest has taken a host atom's site, and pushed that atom out.", "r²SCAN": 1.53, "PBEsol": 1.6, "RPBE": 1.43, "optB86b-vdW": 1.52}, {"member": "W₂C", "r²SCAN": 1.26, "PBEsol": 1.31, "RPBE": 1.17, "optB86b-vdW": 1.28}]}]}